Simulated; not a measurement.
{"subject": "Diffusion of B as an interstitial along the Σ5 (310)[001] symmetric tilt boundary of NiSi2 (fluorite)", "series": ["Interstitials diffusing along the Σ5 (310)[001] symmetric tilt boundary of NiSi2 (fluorite), in which the moving element changes", "Diffusion of B as an interstitial along grain boundaries of NiSi2 (fluorite), in which the boundary changes"], "method": "Plane-wave PAW r²SCAN, at a cutoff of 480 eV, with no spin–orbit coupling, zero-point energy, tunnelling or entropy. The periodic cell has 168 sites and one defect, 10.1 Å from its images. Its size is fixed, as are the atoms at its second boundary, 12.3 Å away. The perfect crystal's cell has 96 sites, and meshes that are about as dense. A learned potential proposed the defect's forms and the hops between them, some of several atoms at once, within about 4.5 Å of the boundary. An optimiser of ours then relaxed on r²SCAN's forces the forms that might be lowest, and the forms and saddles of the lowest routes, aiming at 0.03 eV/Å, on 4 k-points and with a Gaussian smearing of 0.25 eV. Those runs had no spin. Hops in which atoms pass from site to site in a ring round the cell, or that take an antisite about half its width from the rest of the defect, were left out. Each relaxed hop was traced from end to end, in steps that move no atom by more than about 1 Å, so a short one may have no points but its ends and its top. No frequencies were calculated. Each energy is a single point on 28 k-points, with a search for lower electronic states, extrapolated from a smearing of 0.15 eV. There the program solves a few k-points and interpolates to the rest, and the search's trials take a coarser mesh. The other methods are such single points on r²SCAN's deciding structures, on 28 k-points, scaled to their own volume of NiSi2: PBEsol (360 eV, lengths × 1.0007) and RPBE (360 eV, lengths × 1.0174). Lengths, charges and moments are r²SCAN's. A route is a chain of hops that carries B on without end, at least partly along the named direction, and its migration barrier is its highest point over that defect's lowest form. Each migration barrier counts from the lowest state in its own cell, so where the boundary binds the mover it can have a higher one than the crystal and still carry more.", "known_errors": "In random cases without a gap, a second search, twice as hard and on another potential, changed the easiest direction's value by 0.03 eV on average (2% of the mean value), and by over 0.1 eV in 4 of 32, and the other direction's by 0.02 eV on average (1% of the mean value), and by over 0.1 eV in 3 of 32. In tests, mostly of metals' grain boundaries, a new search in a cell of about twice the area changed the easiest direction's value by 0.15 eV on average (8% of the mean value), and by over 0.1 eV in 7 of 12, and the other direction's by 0.13 eV on average (6% of the mean value), and by over 0.1 eV in 3 of 11. One ordered boundary or interface at 0 K isn't a real one, which is more disordered and has many routes. ", "lab_check": "Too few measurements could be compared to pass or fail our migration barriers in conducting compounds. The mean error of r²SCAN was 1.56 eV for 3 loosely measured activation energies of guests in films of TiN (205% of their size, with all of ours too high). Such measurements disagree widely, and a film may have open gaps between its grains.", "clean_boundary": {"method": "r²SCAN", "crystal": "fluorite", "sigma": 5, "disorientation_deg": 36.87, "energy_J_m2": 0.841, "excess_volume_A": 0.36, "roomiest_hole_radius_A": 2.58, "roomiest_hole_radius_in_the_bulk_A": 2.33, "repeat_in_coincidence_cells": 1, "found_by": "A search of 4,698 trials on interatomic potentials, ranked by the learned PET-MAD, varied the grains' slide, the boundary's number of atoms and its repeat, at the crystal's composition. r²SCAN relaxed the lowest candidates, and this is the lowest of those that ended soundly, or the simplest that ties with it."}, "doubts": ["Some of these results are doubtful; see the notes after them."], "in_the_perfect_crystal": [{"defect": "B as an interstitial", "searched": {"PET-MAD": {"starts": 31, "forms": 5, "paths": 154}, "r²SCAN": {"forms": 5, "paths": 6, "further_tops_looked_at": 20}}, "forms": [{"form": "A", "B": {"neighbours_A": {"Ni": [1.9], "Si": [2.05, 2.05, 2.05, 2.06]}, "next_atom_beyond_those_A": 3.09, "Voronoi_volume_A3": 10.6, "Bader_charge_e": -1.68}, "atoms_between_sites": ["B", "Ni"], "host_atoms_well_off_their_sites": 1, "over_the_lowest_form_eV": {"r²SCAN": 0.0}}, {"form": "B", "B": {"neighbours_A": {"Ni": [1.89], "Si": [1.92, 1.92, 2.09, 2.09]}, "next_atom_beyond_those_A": 2.98, "Voronoi_volume_A3": 10.3, "Bader_charge_e": -1.97}, "over_the_lowest_form_eV": {"r²SCAN": 0.1}}, {"form": "C", "B": {"neighbours_A": {"Si": [1.93, 1.93, 2.42, 2.43, 2.46, 2.46], "Ni": [2.17, 2.18]}, "next_atom_beyond_those_A": 2.98, "Voronoi_volume_A3": 9.7, "Bader_charge_e": -1.61}, "over_the_lowest_form_eV": {"r²SCAN": 0.16}}], "main_hops": [{"hop": 1, "between_forms": ["B", "B"], "atoms_that_move_A": [["B", 1.91], ["Ni", 0.92]], "B_at_the_top": {"neighbours_A": {"Ni": [1.89], "Si": [1.91, 1.98, 1.98, 2.13]}, "next_atom_beyond_those_A": 3.07, "Voronoi_volume_A3": 10.1, "Bader_charge_e": -2.05}, "top_over_its_two_ends_eV": {"r²SCAN": [0.02, 0.02]}, "top_over_the_lowest_form_eV": {"r²SCAN": 0.12}}], "lowest_route_in_any_direction": {"hops_in_a_repeat": 3, "repeat_A": 3.8, "highest_hop": 2, "migration_barrier_eV": {"r²SCAN": 0.16, "PBEsol": 0.15, "RPBE": 0.18}}}], "at_the_boundary": [{"defect": "B as an interstitial", "searched": {"PET-MAD": {"starts": 158, "forms": 128, "paths": 1233}, "r²SCAN": {"forms": 27, "paths": 16, "further_tops_looked_at": 47}}, "forms": [{"form": "A", "B": {"height_A": 0.94, "neighbours_A": {"Si": [2.01, 2.02, 2.04, 2.1, 2.11], "Ni": [2.08]}, "next_atom_beyond_those_A": 3.3, "Voronoi_volume_A3": 10.2, "Bader_charge_e": -2.39}, "over_the_lowest_form_eV": {"r²SCAN": 0.0}}, {"form": "B", "B": {"height_A": 0.25, "neighbours_A": {"Si": [2.05, 2.06, 2.07, 2.34, 2.37], "Ni": [2.23]}, "next_atom_beyond_those_A": 3.27, "Voronoi_volume_A3": 12.3, "Bader_charge_e": -1.57}, "antisites": ["B on Si"], "atoms_between_sites": ["Ni", "Si", "Si"], "host_atoms_well_off_their_sites": 3, "over_the_lowest_form_eV": {"r²SCAN": 0.86}}, {"form": "C", "B": {"height_A": 0.91, "neighbours_A": {"Si": [2.05, 2.06, 2.13, 2.14], "Ni": [2.13, 2.18]}, "next_atom_beyond_those_A": 3.07, "Voronoi_volume_A3": 11.8, "Bader_charge_e": -1.43}, "atoms_between_sites": ["B", "Si"], "host_atoms_well_off_their_sites": 1, "over_the_lowest_form_eV": {"r²SCAN": 0.95}}, {"form": "D", "B": {"height_A": 0.75, "neighbours_A": {"Si": [2.01, 2.05, 2.06, 2.1], "Ni": [2.22, 2.27]}, "next_atom_beyond_those_A": 2.86, "Voronoi_volume_A3": 10.9, "Bader_charge_e": -1.73}, "atoms_between_sites": ["B", "Ni", "Si"], "host_atoms_well_off_their_sites": 2, "over_the_lowest_form_eV": {"r²SCAN": 1.23}}, {"form": "E", "B": {"height_A": 1.15, "neighbours_A": {"Si": [2.06, 2.07, 2.17, 2.44], "Ni": [2.14, 2.27, 2.4]}, "next_atom_beyond_those_A": 2.97, "Voronoi_volume_A3": 11.6, "Bader_charge_e": -1.1}, "antisites": ["B on Si"], "atoms_between_sites": ["Ni", "Si", "Si", "Si"], "host_atoms_well_off_their_sites": 4, "over_the_lowest_form_eV": {"r²SCAN": 1.28}}, {"form": "F", "B": {"height_A": 0.91, "neighbours_A": {"Si": [2.04, 2.09, 2.12, 2.35], "Ni": [2.15, 2.3]}, "next_atom_beyond_those_A": 2.98, "Voronoi_volume_A3": 11.3, "Bader_charge_e": -1.19}, "atoms_between_sites": ["B", "Si"], "host_atoms_well_off_their_sites": 1, "over_the_lowest_form_eV": {"r²SCAN": 1.32}}, {"form": "G", "B": {"height_A": 0.88, "neighbours_A": {"Ni": [1.93, 2.03], "Si": [2.02, 2.06, 2.09]}, "next_atom_beyond_those_A": 3.07, "Voronoi_volume_A3": 13.2, "Bader_charge_e": -1.33}, "atoms_between_sites": ["B", "Ni"], "host_atoms_well_off_their_sites": 1, "over_the_lowest_form_eV": {"r²SCAN": 1.4}}, {"form": "H", "B": {"height_A": 0.88, "neighbours_A": {"Ni": [1.94, 2.04], "Si": [2.0, 2.05, 2.11]}, "next_atom_beyond_those_A": 3.11, "Voronoi_volume_A3": 13.3, "Bader_charge_e": -1.34}, "over_the_lowest_form_eV": {"r²SCAN": 1.4}}, {"form": "I", "B": {"height_A": 0.02, "neighbours_A": {"Si": [1.94, 1.97, 1.99, 2.12], "Ni": [1.99]}, "next_atom_beyond_those_A": 3.01, "Voronoi_volume_A3": 11.3, "Bader_charge_e": -2.07}, "atoms_between_sites": ["B", "Ni", "Ni", "Si"], "host_atoms_well_off_their_sites": 3, "over_the_lowest_form_eV": {"r²SCAN": 1.5}}, {"form": "J", "B": {"height_A": 0.18, "neighbours_A": {"Si": [1.96, 2.05, 2.08, 2.08, 2.6], "Ni": [2.14]}, "next_atom_beyond_those_A": 3.21, "Voronoi_volume_A3": 11.1, "Bader_charge_e": -1.81}, "atoms_between_sites": ["B", "Ni", "Si", "Si"], "host_atoms_well_off_their_sites": 3, "over_the_lowest_form_eV": {"r²SCAN": 1.54}}, {"form": "K", "B": {"height_A": 0.85, "neighbours_A": {"Ni": [1.94, 1.99], "Si": [1.98, 2.07, 2.09]}, "next_atom_beyond_those_A": 3.05, "Voronoi_volume_A3": 11.3, "Bader_charge_e": -1.25}, "atoms_between_sites": ["B", "Ni"], "host_atoms_well_off_their_sites": 1, "over_the_lowest_form_eV": {"r²SCAN": 1.59}}, {"form": "L", "B": {"height_A": 0.33, "neighbours_A": {"Ni": [1.99, 2.25], "Si": [2.11, 2.12, 2.12, 2.15]}, "next_atom_beyond_those_A": 3.06, "Voronoi_volume_A3": 11.9, "Bader_charge_e": -1.34}, "atoms_between_sites": ["B", "Ni", "Si", "Si", "Si", "Si"], "host_atoms_well_off_their_sites": 5, "over_the_lowest_form_eV": {"r²SCAN": 1.75}}, {"form": "M", "B": {"height_A": 1.09, "neighbours_A": {"Si": [2.08, 2.13, 2.19], "Ni": [2.2, 2.22, 2.24]}, "next_atom_beyond_those_A": 2.59, "Voronoi_volume_A3": 11.4, "Bader_charge_e": -0.84}, "antisites": ["B on Si"], "atoms_between_sites": ["Ni", "Si", "Si"], "host_atoms_well_off_their_sites": 3, "over_the_lowest_form_eV": {"r²SCAN": 1.76}}], "main_hops": [{"hop": 1, "between_forms": ["C", "F"], "atoms_that_move_A": [["B", 2.04]], "B_at_the_top": {"height_A": 1.11, "neighbours_A": {"Si": [2.01, 2.06], "Ni": [2.01]}, "next_atom_beyond_those_A": 2.38, "Voronoi_volume_A3": 11.7, "Bader_charge_e": -1.16}, "top_over_its_two_ends_eV": {"r²SCAN": [0.64, 0.26]}, "top_over_the_lowest_form_eV": {"r²SCAN": 1.59}}, {"hop": 2, "between_forms": ["D", "G"], "atoms_that_move_A": [["B", 1.94], ["Si", 1.17]], "B_at_the_top": {"height_A": 1.1, "neighbours_A": {"Si": [2.0, 2.02, 2.05, 2.17], "Ni": [2.05]}, "next_atom_beyond_those_A": 2.6, "Voronoi_volume_A3": 10.7, "Bader_charge_e": -1.63}, "top_over_its_two_ends_eV": {"r²SCAN": [0.45, 0.28]}, "top_over_the_lowest_form_eV": {"r²SCAN": 1.68}}, {"hop": 3, "between_forms": ["D", "C"], "atoms_that_move_A": [["Ni", 1.27], ["Si", 1.21], ["B", 1.14]], "B_at_the_top": {"height_A": 0.89, "neighbours_A": {"Si": [1.98, 1.98, 2.04], "Ni": [2.06, 2.15]}, "next_atom_beyond_those_A": 2.75, "Voronoi_volume_A3": 12.4, "Bader_charge_e": -1.66}, "top_over_its_two_ends_eV": {"r²SCAN": [0.62, 0.9]}, "top_over_the_lowest_form_eV": {"r²SCAN": 1.85}}, {"hop": 4, "between_forms": ["H", "F"], "atoms_that_move_A": [["Si", 1.38]], "Si_at_the_top": {"height_A": 1.04, "neighbours_A": {"Ni": [2.29, 2.32, 2.5], "Si": [2.37, 2.74, 2.82]}, "next_atom_beyond_those_A": 2.91, "Voronoi_volume_A3": 15.8, "Bader_charge_e": 0.28}, "top_over_its_two_ends_eV": {"r²SCAN": [0.5, 0.58]}, "top_over_the_lowest_form_eV": {"r²SCAN": 1.9}}, {"hop": 5, "between_forms": ["L", "E"], "atoms_that_move_A": [["B", 1.91]], "B_at_the_top": {"height_A": 0.73, "neighbours_A": {"Ni": [2.03, 2.34], "Si": [2.06, 2.15, 2.33]}, "next_atom_beyond_those_A": 2.85, "Voronoi_volume_A3": 13.2, "Bader_charge_e": -0.82}, "top_over_its_two_ends_eV": {"r²SCAN": [0.34, 0.81]}, "top_over_the_lowest_form_eV": {"r²SCAN": 2.1}}, {"hop": 6, "between_forms": ["J", "K"], "atoms_that_move_A": [["B", 2.52], ["Si", 1.01]], "B_at_the_top": {"height_A": 0.34, "neighbours_A": {"Si": [1.94, 1.98, 2.21], "Ni": [2.0, 2.13]}, "next_atom_beyond_those_A": 2.63, "Voronoi_volume_A3": 10.5, "Bader_charge_e": -1.47}, "top_over_its_two_ends_eV": {"r²SCAN": [0.56, 0.51]}, "top_over_the_lowest_form_eV": {"r²SCAN": 2.1}}, {"hop": 7, "between_forms": ["L", "B"], "atoms_that_move_A": [["B", 2.52], ["Si", 1.37], ["Si", 0.83]], "B_at_the_top": {"height_A": 0.73, "neighbours_A": {"Ni": [1.94], "Si": [1.97, 2.05, 2.09]}, "next_atom_beyond_those_A": 2.57, "Voronoi_volume_A3": 12.8, "Bader_charge_e": -1.47}, "top_over_its_two_ends_eV": {"r²SCAN": [0.35, 1.24]}, "top_over_the_lowest_form_eV": {"r²SCAN": 2.1}}, {"hop": 8, "between_forms": ["I", "M"], "atoms_that_move_A": [["Si", 1.75], ["B", 1.44], ["Si", 1.39], ["Si", 1.06]], "B_at_the_top": {"height_A": 0.63, "neighbours_A": {"Si": [1.99, 2.0, 2.03], "Ni": [2.22, 2.26]}, "next_atom_beyond_those_A": 2.82, "Voronoi_volume_A3": 11.7, "Bader_charge_e": -1.59}, "top_over_its_two_ends_eV": {"r²SCAN": [0.61, 0.35]}, "top_over_the_lowest_form_eV": {"r²SCAN": 2.11}}], "lowest_route_along_[001]": {"hops_in_a_repeat": 5, "repeat_A": {"[001]": 5.39, "[1-30]": 0.0}, "highest_hop": 4, "migration_barrier_eV": {"r²SCAN": 1.9, "PBEsol": 1.61, "RPBE": 1.62}}, "lowest_route_along_[1-30]": {"hops_in_a_repeat": 10, "repeat_A": {"[001]": 5.39, "[1-30]": 8.52}, "highest_hop": 8, "migration_barrier_eV": {"r²SCAN": 2.11, "PBEsol": 1.88, "RPBE": 1.84}}}], "result": {"in the perfect crystal": {"migration_barrier_eV": {"r²SCAN": 0.16, "PBEsol": 0.15, "RPBE": 0.18}}, "along [001]": {"migration_barrier_eV": {"r²SCAN": 1.9, "PBEsol": 1.61, "RPBE": 1.62}}, "along [1-30]": {"migration_barrier_eV": {"r²SCAN": 2.11, "PBEsol": 1.88, "RPBE": 1.84}}, "segregation_energy_eV_negative_if_bound": {"r²SCAN": -3.37, "PBEsol": -3.11, "RPBE": -2.79}, "easiest_top_over_the_lowest_state_in_the_perfect_crystal_eV": {"r²SCAN": -1.47, "PBEsol": -1.49, "RPBE": -1.17}, "easiest_direction_less_the_perfect_crystal_eV": {"r²SCAN": 1.74, "PBEsol": 1.46, "RPBE": 1.44}, "agreement": "The methods agree on the sign. In r²SCAN, PBEsol and RPBE the migration barrier is higher along the boundary. They span 0.30 eV, or 17% of the largest.", "with_the_segregation_energy_counted": {"about": "That difference plus the segregation energy is the change in the activation energy of the flux that this defect carries, while it's dilute and in equilibrium with the perfect crystal. A strongly bound one soon fills its sites, and then gains less. Another defect may carry more.", "easiest_direction_less_the_perfect_crystal_eV": {"r²SCAN": -1.63, "PBEsol": -1.65, "RPBE": -1.35}, "agreement": "The methods agree on the sign. In r²SCAN, PBEsol and RPBE that flux has a lower activation energy along the boundary. They span 0.30 eV, or 18% of the largest."}, "log10_rates": {"about": "The common logarithm of (kT/h) exp(−E/kT), per second, with that migration barrier as E. The prefactor is assumed, and entropies and correlation are left out, so it may be off by a few powers of ten. It's for a defect that is already there.", "at_100_C": {"easiest direction": {"r²SCAN": -12.8, "PBEsol": -8.9, "RPBE": -9.0, "spread": 3.9}, "perfect crystal": {"r²SCAN": 10.7, "PBEsol": 10.9, "RPBE": 10.5, "spread": 0.4}}, "at_400_C": {"easiest direction": {"r²SCAN": -1.1, "PBEsol": 1.1, "RPBE": 1.0, "spread": 2.2}, "perfect crystal": {"r²SCAN": 11.9, "PBEsol": 12.0, "RPBE": 11.8, "spread": 0.2}}}}, "structures": {"of": "B as an interstitial, at the boundary, relaxed in r²SCAN", "cell_A": [[5.3861, 8.5162, 0.0], [-5.3861, 8.5162, 0.0], [0.0, 0.0, 24.5604]], "boundary_at_z_A": 12.28, "symbols": "Ni Si Si Ni Ni Si Si Si Si Ni Si Ni Si Ni Si Si Ni Ni Si Si Si Si Ni Si Ni Si Si Si Si Si Ni Ni Si Si Ni Si Si Si Si Ni Si Si Ni Ni Si Si Si Si Ni Si Si Ni Ni Si Si Ni Si Si Si Si Ni Si Ni Si Ni Si Si Ni Si Si Si Si Ni Ni Si Si Ni Si Si Si Si Ni Si Si Ni Ni Si Si Si Si Ni Si Si Ni Ni Si Si Si Si Si Si Ni Ni Si Si Ni Si Si Si Si Ni Si Si Ni Ni Si Si Si Si Ni Si Si Ni Ni Si Si Ni Si Si Si Si Ni Si Ni Si Ni Si Si Ni Si Si Si Si Ni Ni Si Si Ni Si Si Si Si Ni Si Si Ni Ni Si Si Si Si Ni Si Si Ni Ni Si Si B", "lowest_form_A": [[2.83, 5.17, 0.98], [1.49, 0.48, 1.1], [3.96, 0.62, 1.16], [0.07, 2.16, 1.95], [5.24, 6.17, 22.59], [1.39, 1.93, 22.72], [4.0, 2.03, 22.74], [3.91, 4.52, 23.6], [1.41, 4.79, 23.68], [2.83, 0.36, 23.68], [4.14, 7.03, 24.36], [1.24, 7.05, 24.38], [0.13, 2.95, 24.47], [2.83, 13.69, 0.98], [1.49, 9.0, 1.1], [3.96, 9.14, 1.16], [0.07, 10.68, 1.95], [5.24, 14.68, 22.59], [1.39, 10.44, 22.72], [4.0, 10.54, 22.74], [3.91, 13.04, 23.6], [1.41, 13.3, 23.68], [2.83, 8.87, 23.68], [4.14, 15.54, 24.36], [1.24, 15.56, 24.38], [0.13, 11.46, 24.47], [1.44, 6.65, 2.03], [4.09, 6.66, 2.14], [4.09, 3.99, 2.63], [1.47, 4.0, 2.64], [2.78, 8.31, 3.02], [0.09, 5.72, 3.64], [1.41, 1.5, 3.69], [4.14, 1.5, 3.71], [2.78, 3.2, 4.5], [1.41, 7.41, 4.58], [4.15, 7.43, 4.62], [1.43, 4.87, 5.3], [4.12, 4.87, 5.32], [0.1, 0.62, 5.43], [4.11, 2.31, 6.21], [1.46, 2.31, 6.22], [2.76, 6.55, 6.26], [0.08, 4.02, 6.97], [4.12, 8.26, 7.1], [1.42, 8.25, 7.1], [4.12, 5.67, 7.91], [1.41, 5.67, 7.91], [2.82, 1.41, 7.94], [1.46, 3.16, 8.65], [4.16, 3.13, 8.74], [0.05, 7.37, 8.76], [2.79, 4.79, 9.56], [1.42, 0.54, 9.61], [4.1, 0.59, 9.81], [0.18, 2.37, 10.27], [4.03, 6.56, 10.43], [1.39, 6.47, 10.45], [1.48, 4.01, 11.33], [3.99, 3.75, 11.39], [2.61, 8.07, 11.43], [1.52, 1.59, 11.94], [3.9, 1.54, 12.03], [5.28, 5.57, 12.21], [2.57, 3.37, 13.31], [3.98, 7.97, 13.39], [1.41, 7.95, 13.43], [5.32, 6.2, 14.29], [3.97, 1.85, 14.28], [1.29, 1.91, 14.5], [1.29, 4.54, 14.92], [3.92, 4.46, 14.96], [2.62, 0.21, 15.31], [5.31, 2.74, 15.95], [3.99, 7.01, 15.97], [1.28, 7.03, 15.97], [2.62, 5.32, 16.79], [3.99, 1.08, 16.88], [1.25, 1.11, 16.9], [3.96, 3.63, 17.59], [1.29, 3.66, 17.65], [5.29, 7.92, 17.71], [1.29, 6.19, 18.5], [3.94, 6.21, 18.49], [2.63, 1.96, 18.54], [5.31, 4.5, 19.26], [1.27, 0.25, 19.39], [3.98, 0.25, 19.39], [1.27, 2.84, 20.2], [3.99, 2.83, 20.2], [2.59, 7.08, 20.21], [3.95, 5.36, 20.97], [1.26, 5.36, 21.01], [5.35, 1.12, 21.05], [2.62, 3.7, 21.84], [3.97, 7.95, 21.88], [1.31, 7.91, 22.08], [1.43, 15.16, 2.03], [4.09, 15.18, 2.14], [4.09, 12.5, 2.63], [1.47, 12.51, 2.64], [2.78, 16.83, 3.02], [0.08, 14.23, 3.65], [1.41, 10.01, 3.69], [4.14, 10.02, 3.72], [2.77, 11.72, 4.5], [1.41, 15.93, 4.58], [4.14, 15.94, 4.62], [1.43, 13.38, 5.32], [4.11, 13.39, 5.3], [0.1, 9.13, 5.43], [4.11, 10.82, 6.2], [1.46, 10.82, 6.21], [2.76, 15.07, 6.26], [0.08, 12.52, 7.0], [4.13, 16.77, 7.1], [1.43, 16.77, 7.11], [4.12, 14.19, 7.9], [1.4, 14.2, 7.9], [2.8, 9.93, 7.93], [1.44, 11.65, 8.7], [4.14, 11.67, 8.69], [0.04, 15.9, 8.76], [2.76, 13.32, 9.54], [1.42, 9.05, 9.61], [4.08, 9.13, 9.79], [0.2, 10.83, 10.38], [4.02, 15.07, 10.42], [1.38, 15.0, 10.44], [1.49, 12.53, 11.34], [3.98, 12.27, 11.36], [2.6, 16.59, 11.4], [1.58, 10.08, 12.01], [3.97, 10.06, 11.99], [5.27, 14.08, 12.2], [2.62, 11.88, 13.32], [3.87, 16.58, 13.38], [1.37, 16.32, 13.47], [5.31, 14.89, 14.23], [4.03, 10.4, 14.33], [1.27, 10.34, 14.37], [1.32, 12.97, 14.96], [3.94, 13.06, 14.94], [2.67, 8.73, 15.26], [5.3, 11.4, 16.01], [3.98, 15.54, 15.97], [1.25, 15.53, 15.99], [2.61, 13.84, 16.8], [4.0, 9.64, 16.86], [1.28, 9.58, 16.89], [3.94, 12.18, 17.65], [1.28, 12.15, 17.59], [5.32, 16.4, 17.71], [1.27, 14.73, 18.49], [3.94, 14.72, 18.5], [2.63, 10.47, 18.54], [5.31, 13.02, 19.31], [1.27, 8.77, 19.39], [3.97, 8.77, 19.4], [1.26, 11.35, 20.19], [3.99, 11.34, 20.2], [2.59, 15.6, 20.2], [3.94, 13.89, 20.98], [1.25, 13.87, 20.99], [5.35, 9.64, 21.05], [2.61, 12.22, 21.84], [3.97, 16.46, 21.88], [1.31, 16.43, 22.09], [5.51, 9.41, 13.22]], "top_of_the_easiest_route_A": [[2.83, 5.17, 0.98], [1.49, 0.48, 1.1], [3.96, 0.62, 1.16], [0.07, 2.16, 1.95], [5.24, 6.17, 22.59], [1.39, 1.93, 22.72], [4.0, 2.03, 22.74], [3.91, 4.52, 23.6], [1.41, 4.79, 23.68], [2.83, 0.36, 23.68], [4.14, 7.03, 24.36], [1.24, 7.05, 24.38], [0.13, 2.95, 24.47], [2.83, 13.69, 0.98], [1.49, 9.0, 1.1], [3.96, 9.14, 1.16], [0.07, 10.68, 1.95], [5.24, 14.68, 22.59], [1.39, 10.44, 22.72], [4.0, 10.54, 22.74], [3.91, 13.04, 23.6], [1.41, 13.3, 23.68], [2.83, 8.87, 23.68], [4.14, 15.54, 24.36], [1.24, 15.56, 24.38], [0.13, 11.46, 24.47], [1.44, 6.65, 2.03], [4.08, 6.67, 2.14], [4.1, 4.0, 2.63], [1.47, 4.0, 2.64], [2.78, 8.32, 3.02], [0.09, 5.73, 3.65], [1.42, 1.51, 3.68], [4.14, 1.51, 3.71], [2.78, 3.22, 4.5], [1.4, 7.43, 4.59], [4.14, 7.45, 4.62], [1.44, 4.89, 5.32], [4.11, 4.9, 5.32], [0.1, 0.65, 5.42], [4.12, 2.34, 6.2], [1.46, 2.34, 6.21], [2.76, 6.58, 6.27], [0.09, 4.04, 7.01], [4.11, 8.31, 7.09], [1.42, 8.29, 7.11], [4.12, 5.7, 7.92], [1.41, 5.71, 7.93], [2.81, 1.46, 7.91], [1.45, 3.17, 8.7], [4.14, 3.18, 8.7], [0.05, 7.42, 8.78], [2.79, 4.82, 9.6], [1.44, 0.62, 9.59], [4.09, 0.65, 9.81], [0.13, 2.36, 10.31], [4.01, 6.65, 10.37], [1.39, 6.5, 10.46], [1.47, 3.96, 11.34], [3.96, 3.79, 11.46], [2.57, 8.2, 11.33], [1.05, 1.38, 12.13], [4.25, 1.47, 12.17], [5.38, 5.73, 12.07], [2.64, 3.5, 13.36], [3.98, 8.1, 13.35], [1.75, 7.33, 13.32], [5.31, 6.31, 14.21], [3.93, 1.84, 14.35], [1.34, 1.91, 14.4], [1.24, 4.49, 15.01], [3.96, 4.47, 15.1], [2.58, 0.18, 15.3], [5.31, 2.77, 15.96], [3.98, 7.02, 16.0], [1.24, 7.0, 15.99], [2.62, 5.29, 16.8], [3.97, 1.07, 16.87], [1.24, 1.05, 16.91], [3.96, 3.61, 17.66], [1.27, 3.61, 17.62], [5.29, 7.87, 17.73], [1.28, 6.19, 18.5], [3.93, 6.18, 18.52], [2.62, 1.94, 18.55], [5.31, 4.48, 19.29], [1.26, 0.23, 19.39], [3.97, 0.24, 19.4], [1.27, 2.82, 20.2], [3.99, 2.81, 20.21], [2.58, 7.08, 20.22], [3.95, 5.36, 20.98], [1.25, 5.35, 21.0], [5.35, 1.12, 21.06], [2.61, 3.7, 21.84], [3.97, 7.94, 21.88], [1.31, 7.9, 22.09], [1.44, 15.17, 2.03], [4.09, 15.18, 2.14], [4.1, 12.52, 2.62], [1.47, 12.52, 2.63], [2.78, 16.84, 3.02], [0.08, 14.25, 3.65], [1.42, 10.03, 3.69], [4.14, 10.03, 3.71], [2.78, 11.74, 4.49], [1.4, 15.95, 4.58], [4.15, 15.96, 4.62], [1.44, 13.41, 5.31], [4.12, 13.41, 5.32], [0.1, 9.15, 5.43], [4.11, 10.86, 6.2], [1.45, 10.86, 6.19], [2.77, 15.09, 6.25], [0.08, 12.56, 6.98], [4.12, 16.8, 7.1], [1.44, 16.81, 7.08], [4.12, 14.22, 7.91], [1.41, 14.23, 7.89], [2.79, 10.0, 7.91], [1.43, 11.71, 8.7], [4.13, 11.71, 8.71], [0.06, 15.96, 8.72], [2.76, 13.37, 9.56], [1.4, 9.14, 9.58], [4.07, 9.16, 9.75], [0.13, 10.92, 10.34], [4.03, 15.15, 10.45], [1.46, 15.11, 10.37], [1.46, 12.52, 11.34], [3.96, 12.28, 11.38], [2.59, 16.75, 11.4], [1.32, 9.99, 12.08], [4.07, 10.03, 12.08], [5.26, 14.07, 12.19], [2.57, 11.88, 13.27], [3.92, 16.52, 13.38], [1.46, 16.36, 13.43], [5.31, 14.81, 14.24], [3.94, 10.4, 14.32], [1.28, 10.34, 14.4], [1.31, 12.99, 14.94], [3.93, 13.0, 14.94], [2.61, 8.67, 15.25], [5.29, 11.26, 15.96], [3.98, 15.53, 15.97], [1.23, 15.5, 16.0], [2.61, 13.81, 16.78], [3.97, 9.57, 16.85], [1.26, 9.56, 16.88], [3.95, 12.14, 17.61], [1.28, 12.14, 17.62], [5.29, 16.4, 17.71], [1.28, 14.7, 18.5], [3.93, 14.7, 18.49], [2.62, 10.45, 18.54], [5.31, 13.0, 19.28], [1.26, 8.75, 19.39], [3.96, 8.76, 19.4], [1.27, 11.33, 20.19], [3.98, 11.33, 20.19], [2.59, 15.59, 20.21], [3.95, 13.87, 20.97], [1.25, 13.87, 21.0], [5.35, 9.64, 21.06], [2.62, 12.21, 21.83], [3.97, 16.46, 21.88], [1.31, 16.42, 22.09], [3.74, 5.22, 13.2]]}, "notes_on_the_results": {"doubts": ["For B as an interstitial, at the boundary: its route along [1-30] passes a form with an atom on another element's site, and such routes weren't sought systematically.", "For B as an interstitial, in the perfect crystal: its lowest form also has Ni of the clean cell over 0.7 Å from any site, as when the guest pushes an atom aside or takes its place. Its routes don't pass that form, so its barriers assume equilibrium between the forms, and leaving it may take more."]}, "run_times": ["search for forms and paths on the learned potential PET-MAD (169 atoms): 10,057 s on 16 vCPUs (AMD EPYC).", "r²SCAN relaxations of forms, paths and saddles in the DFT code, 23 runs (169 atoms): 14 to 154 s each on one H100.", "force constants on the learned potential PET-MAD, from which DFT's optimiser starts, 19 runs (169 atoms): 45 to 246 s each on 8 vCPUs (AMD EPYC, Intel Xeon).", "search for forms and paths on the learned potential PET-MAD, 24 runs (97 to 169 atoms): 2 to 2,403 s each on 8 vCPUs (AMD EPYC, Intel Xeon).", "r²SCAN relaxations of forms, paths and saddles in the DFT code, 17 runs (97 to 169 atoms): 53 to 2,257 s each on 8 vCPUs (AMD EPYC, AMD EPYC 9755).", "r²SCAN single point, with a search for lower electronic states, in the DFT code, 21 runs (169 atoms): 33 to 53 s each on one H100.", "PBEsol stresses of the perfect crystal, for its lattice, in the DFT code (3 atoms): 6 s on 16 vCPUs (AMD EPYC).", "PBEsol single point, with a search for lower electronic states, in the DFT code, 5 runs (169 atoms): 19 to 29 s each on one H100.", "RPBE stresses of the perfect crystal, for its lattice, in the DFT code (3 atoms): 6 s on 16 vCPUs (AMD EPYC).", "RPBE single point, with a search for lower electronic states, in the DFT code, 5 runs (169 atoms): 20 to 34 s each on one H100.", "r²SCAN single point, with a search for lower electronic states, in the DFT code (168 atoms): 42 s on one H200.", "PBEsol single point, with a search for lower electronic states, in the DFT code (168 atoms): 24 s on one H200.", "RPBE single point, with a search for lower electronic states, in the DFT code (168 atoms): 18 s on one H200.", "r²SCAN single point, with a search for lower electronic states, in the DFT code, 7 runs (96 to 97 atoms): 488 to 622 s each on 8 vCPUs (AMD EPYC, AMD EPYC 9755).", "PBEsol single point, with a search for lower electronic states, in the DFT code, 7 runs (96 to 97 atoms): 174 to 256 s each on 8 vCPUs (AMD EPYC, AMD EPYC 9755, Intel Xeon).", "RPBE single point, with a search for lower electronic states, in the DFT code, 7 runs (96 to 97 atoms): 187 to 305 s each on 8 vCPUs (AMD EPYC, AMD EPYC 9755, Intel Xeon)."]}